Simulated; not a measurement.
{"formula": "TlYTe2O8", "space_group": "C2/c", "property": "orbital make-up of the electronic states", "method": {"name": "r²SCAN, with Löwdin's projections of the states", "program": "our DFT code", "known_error": "In our tests on 61 crystals, our DFT code and VASP agreed within 0.05 eV on a centre and 1 point on a share nine times in ten, but another choice of orbitals often changes a share by 10 to 60% of itself, and typically moves a centre by 0.1 eV, or by 0.3 for an early metal's d and 0.7 for a metal's p."}, "notes": ["Our DFT code projects the states on free atoms' orbitals, made orthogonal by Löwdin's method, and our own script averages over energy, so counts and shares are approximate.", "A shell's centre is the mean energy of the middle 80% of its filled states, over all its element's atoms, and its marks are the means around their 10% and 90% points. Its count includes its share of the bonds, so a formally empty shell has one too.", "What a shell has below the lowest energy that is counted, as in the 2s bands of N, O and F, is left out, so its count can be short.", "Energies are from the valence-band top, and states are counted down to −12 eV, or −17 for Tl 6s and Te 5s. A shell may have gaps between its marks, so its centre is a mean and needn't be a level. Weight in a distant band can pull a mark far out, and the centre too.", "The shares of the highest filled and the lowest empty state are means over any states that are degenerate with them. Those within 0.3 eV can differ, since a flatter band nearby can outweigh that state.", "The rest of the states lies in shells that aren't named, such as most elements' outer s, or in no orbital, as between the atoms. Most metals' empty p shells aren't projected on, so their neighbours' counts and shares take in part of that weight.", "The d shell of Y is wide enough to take in part of the neighbours' states, so its weight in the filled states can be too high.", "These states are calculated without spin–orbit coupling, which would split Te 5p and Tl 6p.", "The remaining notes are on the crystal's structure and ground state.", "The gap in r²SCAN is typically 20 to 30% too narrow, by our tests."], "structure": {"cell": {"a": 10.619, "b": 10.744, "c": 7.252, "beta": 129.3}, "sites": [["Tl", "4e", 0, 0.1991, 0.25], ["Y", "4e", 0, 0.7859, 0.25], ["Te", "8f", 0.1918, 0.4887, 0.6987], ["O", "8f", 0.0224, 0.3919, 0.9673], ["O", "8f", 0.1268, 0.0825, 0.6849], ["O", "8f", 0.182, 0.4288, 0.4325], ["O", "8f", 0.224, 0.1609, 0.1362]], "relaxed_in": "r²SCAN", "starting_structure": "a guess, made by putting other elements into another crystal's structure, and relaxing or resizing it with learned potentials"}, "values": {"filled_shells": {"Tl 6s": {"electrons_per_atom": 1.9, "centre_eV": -2.13, "lower_mark_eV": -5.0, "upper_mark_eV": -0.2}, "Tl 6p": {"electrons_per_atom": 0.5, "centre_eV": -3.06, "lower_mark_eV": -5.1, "upper_mark_eV": -1.7}, "Y 4d": {"electrons_per_atom": 1.1, "centre_eV": -3.63, "lower_mark_eV": -6.7, "upper_mark_eV": -1.7}, "Te 5s": {"electrons_per_atom": 0.7, "centre_eV": -10.25, "lower_mark_eV": -11.7, "upper_mark_eV": -7.5}, "Te 5p": {"electrons_per_atom": 1.3, "centre_eV": -6.05, "lower_mark_eV": -8.3, "upper_mark_eV": -4.0}, "O 2p": {"electrons_per_atom": 5.0, "centre_eV": -3.01, "lower_mark_eV": -6.7, "upper_mark_eV": -1.2}}, "shares_within_0.3_eV_of_the_valence_band_top_percent": {"O 2p": 52, "Tl 6s": 45, "the rest": 2}, "shares_within_0.3_eV_of_the_conduction_band_bottom_percent": {"O 2p": 46, "Te 5s": 31, "Y 4d": 3, "Tl 6s": 2, "Tl 6p": 2, "Te 5p": 1, "the rest": 14}, "shares_of_the_highest_filled_state_percent": {"O 2p": 50, "Tl 6s": 47, "the rest": 2}, "shares_of_the_lowest_empty_state_percent": {"O 2p": 44, "Te 5s": 31, "Tl 6s": 6, "Te 5p": 1, "Y 4d": 1, "the rest": 17}}, "ground_state": {"method": "r²SCAN", "program": "our DFT code", "energy_above_hull_meV_per_atom": 3, "magnetic_order": "none"}, "run_times": {"this_property": ["Our DFT code, r²SCAN single point with density of states (24 atoms, 80 k-points, 810-point k-mesh for the density of states): 49 s on 16 vCPUs (AMD EPYC)."]}}